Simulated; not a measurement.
{"series": "Pairs of Mg on a site of Sc with a defect on a site of O in bixbyite Sc2O3, at the charge 0", "what_changes": "the partner", "about": "These values are gathered from the members' own records, and the series may have further members that aren't given here. A pair of members is compared in the methods that have both. The methods disagree on it if two put it in opposite orders, each by more than any stated margin, and it's otherwise too close to tell if one is within that margin. Signs are counted likewise. A percentage is null where the mean size is within the margin. Agreement between methods doesn't show that they're right.", "quantities": [{"quantity": "the relaxation volume, in Å³", "methods_and_checks": ["Plane-wave PAW DFT, from supercells' stresses, with each method on its own lattice. Against measurements, and as a share of their mean size, HSE06 missed the volumes of 12 dopants in Si, Ge, GaAs and diamond by 20% on average, the pressure shifts of 16 levels in Si, Ge, GaAs and InP by 19%, and the traceless dipoles of 6 defects in Si and diamond by 26%, with every clear sign right. Most of those levels' shifts are largely the band's own. No other host was checked, and so no oxide or nitride."], "members": [{"member": "F on a site of O", "HSE06": -0.9, "DD-r²SCAN": -1.3, "r²SCAN": -1.2}, {"member": "a vacancy of O", "HSE06": -1.3, "DD-r²SCAN": -1.6, "r²SCAN": -1.5}], "agreement": {"margin": 0.7, "all methods": {"on_each_member's_sign": {"agree": 2, "disagree": 0}, "on_each_pair's_order": {"agree": 0, "disagree": 0, "too_close_to_tell": 1}}, "DD-r²SCAN against HSE06": {"on_each_member's_sign": {"agree": 2, "disagree": 0}, "on_each_pair's_order": {"agree": 0, "disagree": 0, "too_close_to_tell": 1}, "mean_difference": -0.35, "mean_absolute_difference_as_percent_of_the_mean_size": 31.8, "mean_absolute_difference_in_changes_between_members_as_percent_of_their_mean_size": null}, "r²SCAN against HSE06": {"on_each_member's_sign": {"agree": 2, "disagree": 0}, "on_each_pair's_order": {"agree": 0, "disagree": 0, "too_close_to_tell": 1}, "mean_difference": -0.25, "mean_absolute_difference_as_percent_of_the_mean_size": 22.7, "mean_absolute_difference_in_changes_between_members_as_percent_of_their_mean_size": null}}}]}